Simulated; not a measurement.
{"property": "nucleation of a metal on a surface: a small cluster, flat against heaped", "metal": "Pd", "atoms": 3, "substrate": "Rh(111)", "series": ["Pd clusters on Rh(111), by the number of atoms", "Clusters of 3 atoms on Rh(111), by the metal", "Clusters of 3 Pd atoms, by the substrate"], "slab": "The slab was cut from the bulk crystal, and its lowest 32 atoms are held. Its cell has 64 atoms.", "method": "Plane-wave PAW DFT, with a dipole correction, a 3×3 k-mesh and 0.15 eV of Gaussian smearing, from which the energies are extrapolated to none. PBEsol (cutoff 420 eV) chose the structures. r²SCAN+rVV10 (450 eV) and RPBE (420 eV) relaxed those again wherever they give a value, with no wider search. Each of these has its own lattice constant. In the DFT code each final energy had a search for lower electronic states with collinear spins, which doesn't try every magnetic order. There is no spin–orbit, zero-point or thermal term, and no vibrations were calculated. The free atom is in each method's lowest state, which needn't be the real atom's.", "search": "The learned potentials PET-MAD-S v1.6.0 and PET-OMat-S v1.0.0 (with D3) relaxed 200 random, grown and altered starts, and any that split or came within 4.3 Å of its periodic image was dropped. PBEsol at 420 eV on a 2×2 k-mesh shifted off Γ began to relax 8 of their low structures, and went on with 3, of which 1 had the full settings. A potential also chose some of the relaxations' steps, but every structure here ends on DFT's own forces (at most 0.06 eV/Å, or 0.08 in the other relaxed methods).", "definitions": "A cluster is heaped if an atom sits on top of others, or stands over 1.2 Å above one and clearly further from the slab, so an upright one counts. Any other is called flat, and can be tilted, puckered or even three-dimensional. Either may be a saddle. One under which a bond of the slab has parted counts apart, as reacted. Reactions, alloying and defects weren't searched for. But for their difference, the energies are of the lower of flat and heaped, and a positive binding is a gain.", "known_errors": "This method missed our own marks against measurements. In r²SCAN+rVV10, dimers' binding on metals had a median error of 47% (0.09 eV; always guessing the measured median gives 34%), too strong in 6 of 14, with the right sign in 10 of 11 changes over 0.1 eV. Lone atoms' binding, nearly all on metals, had a median error of 26% (0.53 eV; always guessing the measured median gives 15%), too strong in 21 of 26, with the right sign in 48 of 62 changes over 0.1 eV. Whether the flat cluster of six is the lower gave the observed wetting in 50 of 59 pairs, and wrongly said 'wets' in 9 and 'does not wet' in 0, while guessing that metals alone are wetted gets 50. No nitride, silica or passivated face was among these. A search of twice the effort from another seed, on 25 random pairs of this sort, ended over 0.1 eV lower for 8 of 129 structures and as much higher for 1 (by at most 1.2 eV, or 11% of that one's binding against free atoms). It found 6 forms that the first hadn't, and missed 3. With a denser mesh (and a metal one layer thicker) or a wider sheet, the binding per atom of 12 clusters of four against free atoms moved by at most 0.09 eV (2%). Heaped less flat moved by at most 0.11 eV (10% of its mean size), but for one case whose new search missed the lowest heap, by 2.0 eV.", "doubts": ["Bulk Pd is magnetic in r²SCAN+rVV10 and RPBE, which the real metal isn't.", "Some of these results are doubtful; see the notes after them."], "energies_eV": {"binding per atom, against lone adatoms": {"PBEsol": 0.28, "r²SCAN+rVV10": 0.27, "RPBE": 0.18}, "binding of the last atom, against a lone adatom": {"PBEsol": 0.54, "r²SCAN+rVV10": 0.51, "RPBE": 0.35}, "energy per atom over the bulk metal": {"PBEsol": 0.44, "r²SCAN+rVV10": 0.46, "RPBE": 0.22}, "binding per atom, against free atoms": {"PBEsol": 4.0, "r²SCAN+rVV10": 3.98, "RPBE": 2.87}}, "agreement_on_the_sign": {"binding per atom, against lone adatoms": "all 3 methods agree"}, "forms_not_found": {"heaped": "The potentials' search gave no heaped structure, so DFT tried none."}, "structures_in_PBEsol": {"surface_cell_ang": [[10.69, 0.0], [5.35, 9.26]], "flat": {"shape": "planar", "raised_atoms": 0, "distances_between_neighbours_ang": [2.71, 2.71, 2.71], "each_atom's_nearest_in_the_slab_ang": ["Rh 2.60, Rh 2.61, Rh 2.61", "Rh 2.60, Rh 2.61, Rh 2.61", "Rh 2.60, Rh 2.61, Rh 2.61"], "heights_over_the_clean_slab's_highest_atom_but_H_ang": [2.1, 2.1, 2.1], "largest_move_of_a_slab_atom_but_H_ang": 0.04, "bader_charge_e": -0.12, "atoms'_Hirshfeld_moments_muB": [0.0, 0.0, 0.0], "moment_of_the_cell_muB": 0.0, "work_function_eV": 4.7, "binding_within_the_cluster_lifted_off_and_frozen_eV": 3.89, "binding_of_that_frozen_cluster_to_the_slab_eV": 8.11, "distance_to_its_periodic_image_ang": 8.0, "atoms_from_its_middle_ang": ["Pd 1.36 -0.78 0.00", "Pd -1.36 -0.78 0.00", "Pd 0.00 1.57 0.00"], "nearest_slab_atoms_ang": ["Rh 0.00 3.12 -2.09", "Rh 2.70 -1.56 -2.09", "Rh -2.70 -1.56 -2.09", "Rh 1.37 0.79 -2.08", "Rh 0.00 -1.58 -2.08", "Rh -1.37 0.79 -2.08"]}}, "lone_adatom": {"binding_against_the_free_atom_eV": {"PBEsol": 3.72, "r²SCAN+rVV10": 3.71, "RPBE": 2.69}, "in_PBEsol": {"each_atom's_nearest_in_the_slab_ang": ["Rh 2.56, Rh 2.56, Rh 2.56"], "heights_over_the_clean_slab's_highest_atom_but_H_ang": [2.04], "largest_move_of_a_slab_atom_but_H_ang": 0.02, "bader_charge_e": -0.02, "atoms'_Hirshfeld_moments_muB": [0.0], "moment_of_the_cell_muB": 0.0, "work_function_eV": 4.91}}, "free_atom's_unpaired_electrons": {"PBEsol": 0.0, "r²SCAN+rVV10": 0.0, "RPBE": 0.0}, "bulk_metal_cohesive_energy_eV": {"PBEsol": 4.44, "r²SCAN+rVV10": 4.44, "RPBE": 3.09}, "clean_slab_in_PBEsol": {"work_function_eV": 5.29}, "other_runs": "Those of the lone adatom, the clean slab and the other references are in this pair's record of two atoms, and each smaller cluster's in its own.", "notes_on_the_results": {"doubts": ["The clean slab is magnetic in r²SCAN+rVV10, which may be an artefact, and the energies there include whatever of that magnetism the metal quenches."]}, "run_times": ["search for a cluster's structures on the learned potential PET-MAD-S v1.6.0 (67 atoms): 265 s on 8 vCPUs (Intel Xeon).", "search for a cluster's structures on the learned potential PET-OMat-S v1.0.0 (67 atoms): 159 s on 8 vCPUs (AMD EPYC).", "PBEsol points of a first look at a cluster (first steps chosen on PET-MAD-S v1.6.0, corrected to them), in the DFT code, 4 runs (67 atoms): 18 to 35 s each on one H100.", "PBEsol points of a first look at a cluster (first steps chosen on PET-OMat-S v1.0.0, corrected to them), in the DFT code, 4 runs (67 atoms): 15 to 19 s each on one H100.", "PBEsol points that relax a cluster, with the search for lower states (first steps chosen on PET-MAD-S v1.6.0, corrected to them), in the DFT code (67 atoms): 33 s on one H100.", "r²SCAN+rVV10 points that relax a cluster, with the search for lower states (first steps chosen on PET-MAD-S v1.6.0, corrected to them), in the DFT code (67 atoms): 42 s on one H100.", "RPBE points that relax a cluster, with the search for lower states (first steps chosen on PET-MAD-S v1.6.0, corrected to them), in the DFT code (67 atoms): 38 s on one H100.", "PBEsol single points of a cluster lifted off its slab, with the search for lower states, in the DFT code (3 atoms): 13 s on one H100."]}